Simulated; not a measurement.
{"series": "A film of polar (Pca2₁) HfO₂ (001), 8 cation planes thick, at the polar bulk's lattice, between two like electrodes, polarised upwards, with one O moved from the film's outermost layer into the electrode at the top face", "what_changes": "both electrodes", "about": "These values are gathered from the members' own records, and the series may have further members that aren't given here. A pair of members is compared in the methods that have both. The methods disagree on it if two put it in opposite orders, each by more than any stated margin, and it's otherwise too close to tell if one is within that margin. Signs are counted likewise. A percentage is null where the mean size is within the margin. Agreement between methods doesn't show that they're right.", "quantities": [{"quantity": "the energy to make the defect, in eV", "methods_and_checks": ["Each is a shorted, periodic stack at 0 K, relaxed in r²SCAN+rVV10 in VASP from one domain, with interfaces that the learned potential PET-MAD proposed. The other methods are single points on that structure. The electrodes are strained onto the film, by amounts and in cells that can differ between members. An alloy is one ordered arrangement. A stack with an electrode of pure Fe, Co or Ni has collinear spin, and any other has no spin, even if it's magnetic. A defect can trade electrons with the electrodes, and a charged one is then a sheet of charge, which can cost more than a dilute one would. Against measurements of which electrode takes more oxygen from Hf₀.₅Zr₀.₅O₂, three of four pairs are in the right order, which just misses our mark. TiN rightly comes before RuO₂, Mo and Pt, but W wrongly comes after Pt, by 0.3 eV (9%). Faces of nearly the same energy can have very different barriers, and the search can miss a lower one. Between HfO₂, Hf₀.₅Zr₀.₅O₂ and ZrO₂ on one electrode, beyond the usual shift between those films, 30% of the barriers differed by over 0.25 eV (14% of their mean), and the worst by 2.5 eV, which can reverse the change on switching. So such a difference may come from the face that was found, and not from the film or electrode."], "members": [{"member": "Co-ended CoSi₂(001)", "note": "There is one in 52 Å², and the emptied site is 17.4 Å above the bottom cation plane and the atom is 21.8 Å above the bottom cation plane. Its cell has 52 Å², with an electrode strained by up to 6%. It has doubts on a distorted electrode.", "r²SCAN+rVV10": 3.48, "PBEsol": 3.2, "LDA": 3.24, "RPBE": 3.14}, {"member": "Ir(110)", "note": "There is one in 79 Å², and the emptied site is 17.9 Å above the bottom cation plane and the atom is 21.1 Å above the bottom cation plane. Its cell has 79 Å², with an electrode strained by up to 4%. It has doubts on a distorted electrode and large moves of the atoms near its defect.", "r²SCAN+rVV10": 4.57, "PBEsol": 4.65, "LDA": 4.69, "RPBE": 4.11}, {"member": "IrAl(110)", "note": "There is one in 79 Å², and the emptied site is 18.0 Å above the bottom cation plane and the atom is 21.4 Å above the bottom cation plane. Its cell has 79 Å², with an electrode strained by up to 3%. It has doubts on the k-mesh.", "r²SCAN+rVV10": 3.98, "PBEsol": 3.65, "LDA": 3.48, "RPBE": 4.03}, {"member": "Mo(110)", "note": "There is one in 79 Å², and the emptied site is 18.0 Å above the bottom cation plane and the atom is 21.0 Å above the bottom cation plane. Its cell has 79 Å², with an electrode strained by up to 2%. It has doubts on large moves of the atoms near its defect.", "r²SCAN+rVV10": 2.66, "PBEsol": 2.42, "LDA": 2.2, "RPBE": 2.91}, {"member": "NiSi₂(110)", "note": "There is one in 79 Å², and the emptied site is 18.0 Å above the bottom cation plane and the atom is 22.2 Å above the bottom cation plane. Its cell has 79 Å², with an electrode strained by up to 3%. It has doubts on a distorted electrode and a change in the film itself.", "r²SCAN+rVV10": 3.33, "PBEsol": 3.03, "LDA": 2.94, "RPBE": 3.2}, {"member": "O-ended IrO₂(100)", "note": "There is one in 79 Å², and the emptied site is 18.9 Å above the bottom cation plane and the atom is 22.0 Å above the bottom cation plane. Its cell has 79 Å², with an electrode strained by up to 5%.", "r²SCAN+rVV10": 6.09, "PBEsol": 5.82, "LDA": 6.07, "RPBE": 5.5}, {"member": "O-ended RuO₂(100)", "note": "There is one in 79 Å², and the emptied site is 18.9 Å above the bottom cation plane and the atom is 22.1 Å above the bottom cation plane. Its cell has 79 Å², with an electrode strained by up to 4%. It has doubts on spin.", "r²SCAN+rVV10": 5.56, "PBEsol": 5.32, "LDA": 5.4, "RPBE": 5.35}, {"member": "Pt(110)", "note": "There is one in 79 Å², and the emptied site is 17.7 Å above the bottom cation plane and the atom is 21.3 Å above the bottom cation plane. Its cell has 79 Å², with an electrode strained by up to 6%. It has doubts on a distorted electrode and large moves of the atoms near its defect.", "r²SCAN+rVV10": 3.77, "PBEsol": 3.76, "LDA": 3.74, "RPBE": 3.72}, {"member": "Rh(110)", "note": "There is one in 79 Å², and the emptied site is 17.9 Å above the bottom cation plane and the atom is 20.6 Å above the bottom cation plane. Its cell has 79 Å², with an electrode strained by up to 3%. It has doubts on a distorted electrode.", "r²SCAN+rVV10": 4.02, "PBEsol": 3.78, "LDA": 3.68, "RPBE": 3.93}, {"member": "RhAl(110)", "note": "There is one in 79 Å², and the emptied site is 17.9 Å above the bottom cation plane and the atom is 20.7 Å above the bottom cation plane. Its cell has 79 Å², with an electrode strained by up to 3%. It has doubts on a distorted electrode.", "r²SCAN+rVV10": 2.89, "PBEsol": 2.81, "LDA": 2.69, "RPBE": 2.88}, {"member": "Ru(0001)", "note": "There is one in 79 Å², and the emptied site is 17.9 Å above the bottom cation plane and the atom is 20.7 Å above the bottom cation plane. Its cell has 79 Å², with an electrode strained by up to 6%. It has doubts on a distorted electrode.", "r²SCAN+rVV10": 4.38, "PBEsol": 4.17, "LDA": 4.1, "RPBE": 4.17}, {"member": "RuAl(110)", "note": "There is one in 79 Å², and the emptied site is 17.7 Å above the bottom cation plane and the atom is 21.1 Å above the bottom cation plane. Its cell has 79 Å², with an electrode strained by up to 3%. It has doubts on a distorted electrode.", "r²SCAN+rVV10": 2.39, "PBEsol": 2.26, "LDA": 2.05, "RPBE": 2.63}, {"member": "Si-ended MoSi₂(001)", "note": "There is one in 52 Å², and the emptied site is 17.5 Å above the bottom cation plane and the atom is 21.8 Å above the bottom cation plane. Its cell has 52 Å², with an electrode strained by up to 3%.", "r²SCAN+rVV10": 4.77, "PBEsol": 4.17, "LDA": 4.01, "RPBE": 4.44}, {"member": "Si-ended WSi₂(001)", "note": "There is one in 52 Å², and the emptied site is 17.6 Å above the bottom cation plane and the atom is 21.8 Å above the bottom cation plane. Its cell has 52 Å², with an electrode strained by up to 3%.", "r²SCAN+rVV10": 4.76, "PBEsol": 4.18, "LDA": 4.02, "RPBE": 4.51}, {"member": "Ti-ended TiN(111)", "note": "There is one in 79 Å², and the emptied site is 17.9 Å above the bottom cation plane, the atom is 21.2 Å above the bottom cation plane and it has taken the site of one of the electrode's N, so the energy is that of an exchange, and not of an interstitial. Its cell has 79 Å², with an electrode strained by up to 1%. It has doubts on large moves of the atoms near its defect.", "r²SCAN+rVV10": 0.11, "PBEsol": -0.03, "LDA": -0.19, "RPBE": 0.22}, {"member": "W(110)", "note": "There is one in 79 Å², and the emptied site is 17.9 Å above the bottom cation plane and the atom is 21.2 Å above the bottom cation plane. Its cell has 79 Å², with an electrode strained by up to 2%.", "r²SCAN+rVV10": 3.46, "PBEsol": 3.1, "LDA": 2.94, "RPBE": 3.48}], "agreement": {"margin": 0.05, "all methods": {"on_each_member's_sign": {"agree": 15, "disagree": 1}, "on_each_pair's_order": {"agree": 107, "disagree": 10, "too_close_to_tell": 3}}, "PBEsol against r²SCAN+rVV10": {"on_each_member's_sign": {"agree": 15, "disagree": 0, "too_close_to_tell": 1}, "on_each_pair's_order": {"agree": 111, "disagree": 3, "too_close_to_tell": 6}, "mean_difference": -0.246, "mean_absolute_difference_as_percent_of_the_mean_size": 6.8, "mean_absolute_difference_in_changes_between_members_as_percent_of_their_mean_size": 12.9}, "LDA against r²SCAN+rVV10": {"on_each_member's_sign": {"agree": 15, "disagree": 1}, "on_each_pair's_order": {"agree": 110, "disagree": 6, "too_close_to_tell": 4}, "mean_difference": -0.322, "mean_absolute_difference_as_percent_of_the_mean_size": 9.0, "mean_absolute_difference_in_changes_between_members_as_percent_of_their_mean_size": 18.2}, "RPBE against r²SCAN+rVV10": {"on_each_member's_sign": {"agree": 16, "disagree": 0}, "on_each_pair's_order": {"agree": 114, "disagree": 2, "too_close_to_tell": 4}, "mean_difference": -0.125, "mean_absolute_difference_as_percent_of_the_mean_size": 5.5, "mean_absolute_difference_in_changes_between_members_as_percent_of_their_mean_size": 18.0}}}]}